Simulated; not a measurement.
{"formula": "SrPt3Al9", "space_group": "R32", "property": "orbital make-up of the electronic states", "method": {"name": "r²SCAN, with Löwdin's projections of the states", "program": "our DFT code", "known_error": "In our tests on 61 crystals, our DFT code and VASP agreed within 0.05 eV on a centre and 1 point on a share nine times in ten, but another choice of orbitals often changes a share by 10 to 60% of itself, and typically moves a centre by 0.1 eV, or by 0.3 for an early metal's d and 0.7 for a metal's p."}, "notes": ["Our DFT code projects the states on free atoms' orbitals, made orthogonal by Löwdin's method, and our own script averages over energy, so counts and shares are approximate.", "A shell's centre is the mean energy of the middle 80% of its filled states, over all its element's atoms, and its marks are the means around their 10% and 90% points. Its count includes its share of the bonds, so a formally empty shell has one too.", "Energies are from the Fermi level, and states are counted down to −12 eV, or −17 for Al 3p. A shell may have gaps between its marks, so its centre is a mean and needn't be a level. Weight in a distant band can pull a mark far out, and the centre too.", "Densities of states are of both spins, and are converged to about 5%, except beside narrow peaks and in dips. Those at the Fermi level are averaged over about 0.1 eV, so beside a steep edge they take in its tail.", "The rest of the states lies in shells that aren't named, such as most elements' outer s, or in no orbital, as between the atoms. Most metals' empty p shells aren't projected on, so their neighbours' counts and shares take in part of that weight.", "The empty d shell of Sr is projected on for the shares, and not for the counts.", "The d shell of Sr is wide enough to take in part of the neighbours' states, so its weight at the Fermi level can be too high.", "These states are calculated without spin–orbit coupling, which would split Pt 5d."], "structure": {"cell": {"a": 7.523, "c": 28.784}, "sites": [["Sr", "6c", 0, 0, 0.1667], ["Pt", "18f", 0, 0.6602, 0.417], ["Al", "6c", 0, 0, 0.0496], ["Al", "6c", 0, 0, 0.2839], ["Al", "6c", 0, 0, 0.3826], ["Al", "9d", 0.6677, 0, 0], ["Al", "9e", 0.7995, 0, 0.5], ["Al", "18f", 0, 0.3251, 0.569]], "relaxed_in": "r²SCAN", "starting_structure": "a guess, made by putting other elements into another crystal's structure, and relaxing or resizing it with learned potentials"}, "values": {"filled_shells": {"Pt 5d": {"electrons_per_atom": 9.0, "centre_eV": -4.6, "lower_mark_eV": -6.0, "upper_mark_eV": -2.8}, "Al 3p": {"electrons_per_atom": 2.2, "centre_eV": -3.57, "lower_mark_eV": -7.7, "upper_mark_eV": -0.7}}, "states_at_the_fermi_level_per_eV_per_atom": 0.22, "mean_states_per_eV_per_atom_in_ranges_from_the_fermi_level": {"−1.5 to 0 eV": 0.38, "−0.3 to 0 eV": 0.25, "0 to 0.3 eV": 0.21, "0 to 1.5 eV": 0.17}, "shares_at_the_fermi_level_percent": {"Al 3p": 59, "Sr 4d": 15, "Pt 5d": 11, "the rest": 15}, "states_at_the_fermi_level_per_eV_per_atom_of_its_element": {"Sr 4d": 0.44, "Pt 5d": 0.1, "Al 3p": 0.19}}, "ground_state": {"method": "r²SCAN", "program": "our DFT code", "energy_above_hull_meV_per_atom": 0, "magnetic_order": "none"}, "notes_on_the_results": {"notes": ["Within 1.5 eV of the Fermi level the density of states, per eV and atom and averaged over about 0.1 eV, is highest (0.60) at −1.10 eV. It stays above half of that from −2.58 to −0.63 eV, which reaches beyond those 1.5 eV. Within 1.5 eV of the Fermi level it is lowest (0.11) at +0.75 eV."]}, "run_times": {"this_property": ["Our DFT code, r²SCAN single point with density of states, 2 runs (26 atoms, 6×6×6 k-mesh, 11×11×11 k-mesh for the density of states): 2.0 to 2.2 min each on 16 vCPUs (AMD EPYC).", "Of these, the runs added for the analysis of the shells (methods run: r²SCAN) used 33 vCPU-minutes.", "Of these, the runs added for the analysis of the Fermi level (methods run: r²SCAN) used 35 vCPU-minutes.", "A calculation may also rest on runs that weren't added for it."]}}